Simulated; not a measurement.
{"series": "Adsorption of SnCl4 on bare oxides", "what_changes": "the oxide", "about": "These values are gathered from the members' own records, and the series may have further members that aren't given here. A pair of members is compared in the methods that have both. The methods disagree on it if two put it in opposite orders, each by more than any stated margin, and it's otherwise too close to tell if one is within that margin. Signs are counted likewise. A percentage is null where the mean size is within the margin. Agreement between methods doesn't show that they're right.", "quantities": [{"quantity": "adsorption energy, in eV", "methods_and_checks": ["Plane-wave PAW DFT, with one adsorbate in a periodic slab's cell. A learned potential proposed the poses, r²SCAN+rVV10 relaxed the best, and the other functionals took its lowest structure, which they relaxed again on metals and left as it was elsewhere, so another form may be lower in them. Each value is for the lowest structure found in which the adsorbate stays whole, counted from the clean slab and the free adsorbate, and is negative for binding. A member that reacted in every start, or in effect in its lowest structure, is missing. Reactions weren't searched for and no barrier was calculated, so a member with no remark on a lower product may be only metastable too. Members can also differ in their cell, as each one's coverage shows, and unlike surfaces in their slab's thickness and in how fully they're ended."], "members": [{"member": "bare α-Al₂O₃(0001)", "note": "0.7 per nm²; Cl bonded to the surface's Al at 2.23 Å, with 1 Sn–Cl bond much stretched; the search also met a lower product of a reaction, at -4.16 eV in r²SCAN+rVV10; its class is unchecked against measurements; its own record has a doubt", "r²SCAN+rVV10": -2.45, "rev-vdW-DF2": -2.16, "RPBE-D3": -2.02, "HSE06-D3": -2.53, "ωB97M-V": -2.33}, {"member": "bare anatase TiO₂(101)", "note": "0.9 per nm²; Sn bonded to the surface's O at 2.02 Å; its class is unchecked against measurements", "r²SCAN+rVV10": -1.6, "rev-vdW-DF2": -1.22, "RPBE-D3": -1.03, "HSE06-D3": -1.72, "ωB97M-V": -1.54}, {"member": "bare monoclinic ZrO₂(-111)", "note": "0.8 per nm²; Sn bonded to the surface's O at 1.95 Å; its class is unchecked against measurements", "r²SCAN+rVV10": -2.76, "rev-vdW-DF2": -2.29, "RPBE-D3": -1.96, "HSE06-D3": -2.94, "ωB97M-V": -2.85}, {"member": "bare monoclinic HfO₂(-111)", "note": "0.8 per nm²; Sn bonded to the surface's O at 1.95 Å; its class is unchecked against measurements", "r²SCAN+rVV10": -2.85, "rev-vdW-DF2": -2.33, "RPBE-D3": -1.99, "HSE06-D3": -2.97, "ωB97M-V": -2.92}], "agreement": {"margin": 0.05, "all methods": {"on_each_member's_sign": {"agree": 4, "disagree": 0}, "on_each_pair's_order": {"agree": 3, "disagree": 1, "too_close_to_tell": 2}}, "rev-vdW-DF2 against r²SCAN+rVV10": {"on_each_member's_sign": {"agree": 4, "disagree": 0}, "on_each_pair's_order": {"agree": 5, "disagree": 0, "too_close_to_tell": 1}, "mean_difference": 0.415, "mean_absolute_difference_as_percent_of_the_mean_size": 17.2, "mean_absolute_difference_in_changes_between_members_as_percent_of_their_mean_size": 19.2}, "RPBE-D3 against r²SCAN+rVV10": {"on_each_member's_sign": {"agree": 4, "disagree": 0}, "on_each_pair's_order": {"agree": 3, "disagree": 1, "too_close_to_tell": 2}, "mean_difference": 0.665, "mean_absolute_difference_as_percent_of_the_mean_size": 27.5, "mean_absolute_difference_in_changes_between_members_as_percent_of_their_mean_size": 37.4}, "HSE06-D3 against r²SCAN+rVV10": {"on_each_member's_sign": {"agree": 4, "disagree": 0}, "on_each_pair's_order": {"agree": 5, "disagree": 0, "too_close_to_tell": 1}, "mean_difference": -0.125, "mean_absolute_difference_as_percent_of_the_mean_size": 5.2, "mean_absolute_difference_in_changes_between_members_as_percent_of_their_mean_size": 7.4}, "ωB97M-V against r²SCAN+rVV10": {"on_each_member's_sign": {"agree": 4, "disagree": 0}, "on_each_pair's_order": {"agree": 6, "disagree": 0}, "mean_difference": 0.005, "mean_absolute_difference_as_percent_of_the_mean_size": 3.5, "mean_absolute_difference_in_changes_between_members_as_percent_of_their_mean_size": 18.7}}}]}